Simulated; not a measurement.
{"material": "I4/mmm Sr₂ZnN₂(110) on P6₃/mmc InSe(0001)", "family": "junctions of semiconductors and insulators", "design": {"substrate": "InSe", "film": "Sr2ZnN2", "fit": 1}, "method": "One abrupt interface between two stoichiometric slabs in vacuum, at 0 K, with the film strained to the substrate. Indices are on the axes of each space group's standard setting. Each crystal was relaxed beforehand in r²SCAN+rVV10 in VASP. The learned potential PET-MAD ranked its faces and endings, and with D3 chose the arrangement, and but for magnetic metals and some other magnets set the film's thinning and inner displacements and each slab's far face, which DFT holds as they are. r²SCAN+rVV10 in our DFT code (PAW, 480 eV, dipole correction) relaxed up to 6 Å on each side of the interface, and the same atoms of each slab alone, for up to three pairs of endings. The values are those of the pair with the highest work of separation less the cost of its two cuts, which is the potential's less what the bare slabs gain in DFT. Band edges are those of the unstrained bulk crystals in HSE06, plus any spin–orbit shift from r²SCAN in VASP, lined up by the atoms' potentials in each slab's middle, and followed to the interface along any field there.", "check_against_measurements": {"summary": "The valence offsets were compared with published measurements on 103 pairs, whatever face was measured, and the conduction offsets on 40, many of them derived from measured gaps. They were 0.91 and 0.93 eV off (root mean square). Half of the valence offsets were within 0.38 eV, but 19 missed by over 1 eV, and the worst by 3.9 eV. Sorted afterwards, those with a face that is said to be made neutral by a partly filled plane, or with a warning of a field, did no better than predicting no change, and those with a gap of over 6 eV were about 1.2 eV off. The work and the dipole are unchecked. About a fifth of the library was added after this comparison: most of its magnets, ordered alloys and semimetals, every crystal of over 24 atoms, and those with Pr, Nd or a noble gas.", "properties": {"valence offset": {"bar": "missed, with a mean error in a change of 0.92 eV, against a bar of 0.35 and 1.76 for predicting no change", "least_change_taken_as_resolved": "0.95 eV"}, "conduction offset": {"bar": "missed, with a mean error in a change of 0.70 eV, against a bar of 0.35 and 1.42 for predicting no change", "least_change_taken_as_resolved": "0.95 eV"}}}, "known_limit": "Our DFT code often warns that a k-mesh, which is shifted off Γ, lacks the crystal's symmetry. For 107 bulk crystals with that warning, the HSE06 gaps were within 0.1 eV of VASP's. Its effect on the slabs is untested.", "warnings": ["Nothing tests how far the two crystals would react in time, or whether this interface could be grown. Other faces, endings or oxygen contents can give very different values."], "caution": "Some of these results are doubtful; see the notes after them.", "substrate": {"formula": "InSe", "space_group": "P6_3/mmc", "lattice_lengths_A": [4.026, 4.026, 16.911], "face": "(0001)", "cells_in_the_ending": 1, "outer_planes_before_relaxing": "Se, In at 1.3 Å", "on_the_relaxed_bare_face": "each element's outermost atom lies at a depth of 0.0 Å for Se and 1.3 Å for In", "hse06_gap_eV": 1.12, "r2scan_rvv10_gap_without_spin_orbit_coupling_eV": 0.81, "spin_orbit_coupling_included": true, "bare_ionisation_energy_eV": 5.69, "bare_electron_affinity_eV": 4.57}, "film": {"formula": "Sr2ZnN2", "space_group": "I4/mmm", "lattice_lengths_A": [3.841, 3.841, 12.784], "face": "(110)", "cells_in_the_ending": 1, "outer_planes_before_relaxing": "Sr₂ZnN₂, Sr₂ZnN₂ at 2.7 Å", "on_the_relaxed_bare_face": "each element's outermost atom lies at a depth of 0.0 Å for Zn, 0.0 Å for Sr and 0.1 Å for N", "note": "The lattice lengths are the unstrained crystal's, and the bare levels the strained film's.", "hse06_gap_eV": 1.62, "r2scan_rvv10_gap_without_spin_orbit_coupling_eV": 1.08, "spin_orbit_coupling_included": true, "bare_ionisation_energy_eV": 3.84, "bare_electron_affinity_eV": 2.22}, "fit": "2 cells of Sr₂ZnN₂(110) on 5 of InSe(0001), with [1-11] along [1-100], in 70.2 Å² and 150 atoms; the film is strained by +4.5% and −3.3% in the plane and −0.2% along its normal", "values": {"valence_offset_eV": 1.0, "conduction_offset_eV": 1.5, "work_of_separation_J_per_m2": 0.39, "shortest_distance_across_A": 3.26, "interface_dipole_eV": -0.85, "alignment": "staggered (type II), with the lower conduction edge in InSe and the higher valence edge in Sr₂ZnN₂"}, "standard_errors": {"valence_offset_eV": 0.2, "conduction_offset_eV": 0.2, "interface_dipole_eV": 0.2}, "definitions": {"valence_offset_eV": "The film's valence edge less the substrate's.", "conduction_offset_eV": "The film's conduction edge less the substrate's.", "work_of_separation_J_per_m2": "The energy to part the interface into two relaxed slabs, with the film still strained.", "shortest_distance_across_A": "The shortest distance between an atom of the substrate and one of the film.", "interface_dipole_eV": "How far joining raises the film's levels against the substrate's, from where a common vacuum level puts them.", "standard_errors": "Rough allowances for tied endings, a field in a slab, charge in r²SCAN's bands or a semimetal's gap on the k-mesh. They aren't statistical, and leave out the method's own error."}, "search": ["the learned potential PET-MAD, with D3's dispersion, relaxed 32 placings, and has a work of separation of 0.51 J/m² for this one", "InSe ends, before relaxing and in one cell of its face, in Se, In at 1.3 Å", "Sr₂ZnN₂ ends, before relaxing and in one cell of its face, in Sr₂ZnN₂, Sr₂ZnN₂ at 2.7 Å"], "other_endings": [], "bonding": "shortest distance across 3.26 Å (Sr–Se, the film's atom first); contacts within 1.17 times their covalent radii and 0.7 Å of both atoms' shortest: Sr–Se 5.7 per nm² at 3.26–3.65 Å", "structure": {"cell_A": [[0.0, 6.973, 0.0], [-10.064, -3.486, 0.0], [0.0, 0.0, 60.48]], "symbols": "Se In In Se Se In In Se Se In In Se Se In In Se Se In In Se Se In In Se Se In In Se Se In In Se Se In In Se Se In In Se Se In In Se Se In In Se Se In In Se Se In In Se Se In In Se Sr Sr Zn N N Sr Sr Zn N N Sr Sr Zn N N Sr Sr Zn N N Sr Sr Zn N N Sr Sr Zn N N Sr Sr Zn N N Sr Sr Zn N N Sr Sr Zn N N Sr Sr Zn N N Sr Sr Zn N N Sr Sr Zn N N Sr Sr Zn N N Sr Sr Zn N N Sr Sr Zn N N Sr Sr Zn N N Sr Sr Zn N N Sr Sr Zn N N", "substrate_atoms": 60, "positions_from_the_learned_potential_A": [[-8.04, 2.33, 6.7], [-6.03, 1.17, 7.97], [-6.04, 1.16, 10.77], [-8.05, 2.32, 12.03], [-6.04, 1.16, 15.16], [-8.05, 2.32, 16.43], [-8.05, 2.32, 19.22], [-6.04, 1.16, 20.49], [-8.05, 2.32, 23.62], [-6.04, 1.16, 24.87], [-6.03, 1.14, 27.67], [-8.06, 2.33, 28.92], [-4.02, 2.33, 6.7], [-2.01, 1.17, 7.97], [-2.01, 1.16, 10.77], [-4.03, 2.32, 12.03], [-2.01, 1.16, 15.16], [-4.03, 2.32, 16.43], [-4.03, 2.32, 19.22], [-2.01, 1.16, 20.49], [-4.03, 2.32, 23.62], [-2.01, 1.16, 24.88], [-2.04, 1.13, 27.69], [-4.02, 2.33, 28.99], [-6.03, -1.16, 6.7], [-4.02, 4.66, 7.97], [-4.03, 4.65, 10.77], [-6.04, -1.16, 12.03], [-4.03, 4.65, 15.16], [-6.04, -1.16, 16.43], [-6.04, -1.16, 19.22], [-4.03, 4.65, 20.49], [-6.04, -1.16, 23.62], [-4.03, 4.64, 24.86], [-4.05, 4.66, 27.65], [-6.01, -1.16, 29.0], [-10.06, -1.16, 6.7], [-8.05, -2.32, 7.97], [-8.05, -2.32, 10.77], [0.0, 2.32, 12.03], [-8.05, -2.32, 15.16], [0.0, 2.32, 16.43], [0.0, 2.32, 19.22], [-8.05, -2.32, 20.49], [0.0, 2.32, 23.62], [-8.05, -2.32, 24.87], [-8.01, -2.3, 27.66], [-10.06, -1.18, 28.94], [-2.01, 5.82, 6.7], [-10.06, 1.17, 7.97], [0.0, 4.65, 10.77], [-2.01, 5.81, 12.03], [0.0, 4.65, 15.16], [-2.01, 5.81, 16.43], [-2.01, 5.81, 19.22], [0.0, 4.65, 20.49], [-2.01, 5.81, 23.62], [-0.01, 4.65, 24.88], [-0.04, 4.65, 27.68], [-2.06, 5.78, 29.01], [-2.97, 3.91, 53.74], [-4.7, 0.92, 53.73], [-1.32, -0.2, 53.78], [-2.06, 1.48, 53.69], [-5.61, 3.34, 53.69], [-5.53, 3.11, 51.06], [-2.14, 1.72, 51.06], [-3.83, -1.07, 51.11], [-4.58, 0.61, 51.11], [-3.09, 4.22, 51.11], [-3.01, 3.96, 48.38], [-4.66, 0.86, 48.38], [-6.35, -1.94, 48.38], [-2.04, 1.5, 48.38], [-5.63, 3.33, 48.38], [-5.53, 3.09, 45.67], [-2.14, 1.73, 45.67], [-3.83, -1.07, 45.67], [-4.55, 0.63, 45.67], [-3.11, 4.2, 45.67], [-3.01, 3.96, 42.96], [-4.66, 0.86, 42.96], [-1.32, -0.2, 42.96], [-2.04, 1.5, 42.96], [-5.63, 3.33, 42.96], [-5.53, 3.09, 40.25], [-2.14, 1.73, 40.25], [-3.83, -1.07, 40.25], [-4.55, 0.63, 40.25], [-3.11, 4.2, 40.25], [-3.01, 3.96, 37.54], [-4.66, 0.86, 37.54], [-1.32, -0.2, 37.54], [-2.04, 1.5, 37.54], [-5.63, 3.33, 37.54], [-5.52, 3.11, 34.84], [-2.16, 1.74, 34.83], [-3.84, -1.06, 34.79], [-4.58, 0.62, 34.83], [-3.1, 4.23, 34.82], [-2.97, 3.91, 32.07], [-4.72, 0.96, 32.07], [-1.32, -0.19, 32.17], [-2.07, 1.49, 32.27], [-5.62, 3.38, 32.27], [-8.0, 2.17, 53.74], [-9.73, -0.82, 53.73], [-6.35, -1.94, 53.78], [-7.1, -0.26, 53.69], [-0.58, 5.09, 53.69], [-0.49, 4.86, 51.06], [-7.18, -0.02, 51.06], [-8.87, -2.81, 51.11], [-9.61, -1.13, 51.11], [-8.12, 2.47, 51.11], [-8.04, 2.22, 48.38], [-9.69, -0.88, 48.38], [-1.32, -0.2, 48.38], [-7.07, -0.24, 48.38], [-0.59, 5.07, 48.38], [-0.49, 4.83, 45.67], [-7.17, -0.01, 45.67], [-8.87, -2.82, 45.67], [-9.59, -1.11, 45.67], [-8.14, 2.46, 45.67], [-8.04, 2.22, 42.96], [-9.69, -0.88, 42.96], [-6.35, -1.94, 42.96], [-7.07, -0.24, 42.96], [-0.59, 5.07, 42.96], [-0.49, 4.83, 40.25], [-7.17, -0.01, 40.25], [-8.87, -2.82, 40.25], [-9.59, -1.11, 40.25], [-8.14, 2.46, 40.25], [-8.04, 2.22, 37.54], [-9.69, -0.88, 37.54], [-6.35, -1.94, 37.54], [-7.07, -0.24, 37.54], [-0.59, 5.07, 37.54], [-0.5, 4.86, 34.85], [-7.18, -0.0, 34.85], [-8.87, -2.8, 34.84], [-9.62, -1.12, 34.85], [-8.13, 2.5, 34.86], [-8.02, 2.19, 32.17], [-9.73, -0.8, 32.16], [-6.36, -1.91, 32.17], [-7.11, -0.23, 32.29], [-0.57, 5.1, 32.29]], "relaxed_positions_A": [[-8.04, 2.33, 6.7], [-6.03, 1.17, 7.97], [-6.04, 1.16, 10.77], [-8.05, 2.32, 12.03], [-6.04, 1.16, 15.16], [-8.05, 2.32, 16.43], [-8.05, 2.32, 19.22], [-6.04, 1.16, 20.49], [-8.05, 2.32, 23.62], [-6.04, 1.16, 24.88], [-6.03, 1.16, 27.67], [-8.07, 2.34, 28.91], [-4.02, 2.33, 6.7], [-2.01, 1.17, 7.97], [-2.01, 1.16, 10.77], [-4.03, 2.32, 12.03], [-2.01, 1.16, 15.16], [-4.03, 2.32, 16.43], [-4.03, 2.32, 19.22], [-2.01, 1.16, 20.49], [-4.03, 2.32, 23.62], [-2.01, 1.16, 24.89], [-2.06, 1.13, 27.7], [-4.03, 2.34, 28.98], [-6.03, -1.16, 6.7], [-4.02, 4.66, 7.97], [-4.03, 4.65, 10.77], [-6.04, -1.16, 12.03], [-4.03, 4.65, 15.16], [-6.04, -1.16, 16.43], [-6.04, -1.16, 19.22], [-4.03, 4.65, 20.49], [-6.04, -1.16, 23.62], [-4.02, 4.64, 24.87], [-4.06, 4.67, 27.65], [-6.02, -1.14, 29.0], [-10.06, -1.16, 6.7], [-8.05, -2.32, 7.97], [-8.05, -2.32, 10.77], [0.0, 2.32, 12.03], [-8.05, -2.32, 15.16], [0.0, 2.32, 16.43], [0.0, 2.32, 19.22], [-8.05, -2.32, 20.49], [0.0, 2.32, 23.62], [-8.05, -2.32, 24.87], [-8.0, -2.29, 27.66], [-10.06, -1.18, 28.92], [-2.01, 5.82, 6.7], [-10.06, 1.17, 7.97], [0.0, 4.65, 10.77], [-2.01, 5.81, 12.03], [0.0, 4.65, 15.16], [-2.01, 5.81, 16.43], [-2.01, 5.81, 19.22], [0.0, 4.65, 20.49], [-2.01, 5.81, 23.62], [-0.01, 4.65, 24.88], [-0.05, 4.66, 27.68], [-2.06, 5.79, 29.0], [-2.98, 3.93, 53.73], [-4.71, 0.94, 53.72], [-1.33, -0.18, 53.77], [-2.07, 1.5, 53.67], [-5.62, 3.36, 53.67], [-5.53, 3.13, 51.05], [-2.15, 1.74, 51.05], [-3.84, -1.05, 51.1], [-4.59, 0.63, 51.1], [-3.1, 4.24, 51.09], [-3.02, 3.98, 48.37], [-4.67, 0.88, 48.37], [-6.36, -1.93, 48.37], [-2.05, 1.52, 48.37], [-5.63, 3.35, 48.37], [-5.53, 3.11, 45.66], [-2.15, 1.75, 45.66], [-3.84, -1.05, 45.66], [-4.56, 0.65, 45.66], [-3.12, 4.22, 45.66], [-3.02, 3.98, 42.95], [-4.67, 0.88, 42.95], [-1.33, -0.18, 42.95], [-2.05, 1.52, 42.95], [-5.63, 3.35, 42.95], [-5.53, 3.11, 40.24], [-2.15, 1.75, 40.24], [-3.84, -1.05, 40.24], [-4.56, 0.65, 40.24], [-3.12, 4.22, 40.24], [-3.02, 3.98, 37.53], [-4.67, 0.88, 37.53], [-1.33, -0.18, 37.53], [-2.05, 1.52, 37.53], [-5.63, 3.35, 37.53], [-5.53, 3.12, 34.83], [-2.15, 1.74, 34.83], [-3.84, -1.06, 34.78], [-4.58, 0.63, 34.8], [-3.1, 4.23, 34.79], [-2.97, 3.92, 32.09], [-4.7, 0.95, 32.11], [-1.32, -0.19, 32.16], [-2.07, 1.5, 32.24], [-5.62, 3.37, 32.24], [-8.01, 2.19, 53.73], [-9.74, -0.8, 53.72], [-6.36, -1.92, 53.77], [-7.1, -0.24, 53.67], [-0.59, 5.11, 53.67], [-0.5, 4.87, 51.05], [-7.18, -0.0, 51.05], [-8.87, -2.79, 51.1], [-9.62, -1.11, 51.1], [-8.13, 2.49, 51.09], [-8.05, 2.24, 48.37], [-9.7, -0.86, 48.37], [-1.33, -0.18, 48.37], [-7.08, -0.22, 48.37], [-0.6, 5.09, 48.37], [-0.5, 4.85, 45.66], [-7.18, 0.01, 45.66], [-8.87, -2.8, 45.66], [-9.59, -1.09, 45.66], [-8.15, 2.47, 45.66], [-8.05, 2.24, 42.95], [-9.7, -0.86, 42.95], [-6.36, -1.93, 42.95], [-7.08, -0.22, 42.95], [-0.6, 5.09, 42.95], [-0.5, 4.85, 40.24], [-7.18, 0.01, 40.24], [-8.87, -2.8, 40.24], [-9.59, -1.09, 40.24], [-8.15, 2.47, 40.24], [-8.05, 2.24, 37.53], [-9.7, -0.86, 37.53], [-6.36, -1.93, 37.53], [-7.08, -0.22, 37.53], [-0.6, 5.09, 37.53], [-0.51, 4.87, 34.84], [-7.17, -0.01, 34.85], [-8.87, -2.8, 34.82], [-9.61, -1.11, 34.83], [-8.14, 2.48, 34.83], [-8.02, 2.18, 32.16], [-9.73, -0.8, 32.16], [-6.36, -1.92, 32.17], [-7.1, -0.23, 32.25], [-0.58, 5.1, 32.25]], "largest_force_eV_per_A": 0.025}, "notes_on_the_results": {"warnings": ["In r²SCAN's narrower gaps the two crystals' bands overlap, so charge that passes between them may make the offsets too small."]}, "run_times": ["structure search with the learned potential PET-MAD and D3 (150 atoms): 163 s on 16 vCPUs (AMD EPYC).", "r²SCAN+rVV10 potentials and edges of a bulk crystal in our DFT code, 2 runs (5 to 8 atoms): 4 to 8 s each on 16 vCPUs (AMD EPYC, Intel Xeon).", "HSE06 band edges of a bulk crystal in our DFT code, 2 runs (5 to 8 atoms): 6 to 14 s each on 16 vCPUs (AMD EPYC, Intel Xeon).", "r²SCAN+rVV10 relaxation of a slab in our DFT code, 3 runs (60 to 150 atoms): 50 to 892 s each on 16 vCPUs (AMD EPYC, Intel Xeon).", "r²SCAN+rVV10 single point of a slab in our DFT code, 3 runs (60 to 150 atoms): 56 to 497 s each on 16 vCPUs (AMD EPYC, Intel Xeon)."]}